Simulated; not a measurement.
{"material": "Pm-3m HfIr₃(110) on P-4m2 AlGaAs₂(100) [zincblende (110)]", "family": "metals on semiconductors and insulators", "design": {"substrate": "AlGaAs2", "film": "HfIr3", "fit": 1}, "method": "One abrupt interface between two stoichiometric slabs in vacuum, at 0 K, with the film strained to the substrate. Indices are on the axes of each space group's standard setting. Each crystal was relaxed beforehand in r²SCAN+rVV10 in VASP. The learned potential PET-MAD ranked its faces and endings, and with D3 chose the arrangement, and but for magnetic metals and some other magnets set the film's thinning and inner displacements and each slab's far face, which DFT holds as they are. r²SCAN+rVV10 in our DFT code (PAW, 480 eV, dipole correction) relaxed up to 6 Å on each side of the interface, and the same atoms of each slab alone, for up to three pairs of endings. The values are those of the pair with the highest work of separation less the cost of its two cuts, which is the potential's less what the bare slabs gain in DFT. Band edges are those of the unstrained bulk crystals in HSE06, plus any spin–orbit shift from r²SCAN in VASP, lined up by the atoms' potentials in each slab's middle, and followed to the interface along any field there.", "check_against_measurements": {"summary": "The barriers were compared with published measurements on 249 pairs, whatever face was measured and with a pair's two barriers related by its measured gap, and were 0.45 eV off for electrons and 0.53 for holes (root mean square), with the largest misses on wide gaps. Their differences between two substrates under one metal beat predicting none, though for electrons only narrowly without the gaps of over 5 eV, but those between two metals on one substrate didn't: they were 0.44 eV off against 0.38, though 70% of those measured at 0.2 eV or more had the right sign. The works were compared with those of 62 pairs, mostly from liquid drops on ceramics or glass and then raised by 28% (the median by which the solid metals' calculated surface energies exceed their liquids' measured surface tensions), and were 0.76 J/m² too high on average, most of all on nitrides, SiC and diamond, and their differences were worse than predicting none (1.04 against 0.54 J/m²). The dipole is unchecked. Where two metals' barriers were calculated to differ by 0.65 eV or more, the measured difference was typically a third of that, so a ranking of metals is the calculation's, and may not hold in real contacts. The 25 electron barriers that were calculated at 0.6 eV or less, with 1.5 eV or more for holes, were 0.5 eV too low on average. About a fifth of the library was added after this comparison: most of its magnets, ordered alloys and semimetals, every crystal of over 24 atoms, and those with Pr, Nd or a noble gas. Eleven electron barriers with those metals, seven of them Cr's, were then 0.77 eV off, or 0.43 without Cr on BN, which was 2.2 eV too low. Three more were stopped unfinished.", "properties": {"electron barrier": {"bar": "missed, with an error in a change of substrate of 0.63 eV, against a bar of 0.40 and 1.31 for predicting no change", "least_change_taken_as_resolved": "0.65 eV"}, "hole barrier": {"bar": "missed, with an error in a change of substrate of 0.80 eV, against a bar of 0.40 and 1.71 for predicting no change", "least_change_taken_as_resolved": "0.8 eV"}}, "failed": {"a barrier's change between two metals on one substrate": "an error of 0.44 eV, against a bar of 0.40 and 0.38 for predicting no change", "work of separation": "an error in a change of 1.04 J/m², against a bar of 0.45 and 0.54 for predicting no change"}}, "known_limit": "Against measurements of liquid metals on crystals with a gap, this method's works of separation did worse than predicting no change. They are those of ideal, clean faces, and can be many times the measured ones, above all on diamond, SiC and nitrides.", "warnings": ["Under this face, AlGaAs₂'s ordered cell has planes with unlike shares of Ga and Al, where a random alloy's are alike. So its bare levels and the values belong to this ordering and ending, and needn't be the alloy's.", "AlGaAs₂ is a small ordered cell, which stands for a crystal whose mixed atoms are usually disordered. Its gap and band edges may differ from a random one's by a few tenths of an eV.", "Nothing tests how far the two crystals would react in time, or whether this interface could be grown. Other faces, endings or oxygen contents can give very different values."], "caution": "Some of these results are doubtful; see the notes after them.", "substrate": {"formula": "AlGaAs2", "space_group": "P-4m2", "lattice_lengths_A": [3.996, 3.996, 5.672], "face": "(100)", "cells_in_the_ending": 1, "outer_planes_before_relaxing": "AlAs, GaAs at 2.0 Å", "on_the_relaxed_bare_face": "each element's outermost atom lies at a depth of 0.0 Å for As, 0.7 Å for Al and 2.2 Å for Ga", "hse06_gap_eV": 1.75, "r2scan_rvv10_gap_without_spin_orbit_coupling_eV": 1.46, "spin_orbit_coupling_included": true, "bare_ionisation_energy_eV": 5.41, "bare_electron_affinity_eV": 3.66}, "film": {"formula": "HfIr3", "space_group": "Pm-3m", "lattice_lengths_A": [3.926, 3.926, 3.926], "face": "(110)", "cells_in_the_ending": 1, "outer_planes_before_relaxing": "Ir₂, HfIr at 1.4 Å, Ir₂ at 2.8 Å", "on_the_relaxed_bare_face": "each element's outermost atom lies at a depth of 0.0 Å for Ir and 1.2 Å for Hf", "note": "The lattice lengths are the unstrained crystal's, and the bare levels the strained film's.", "bare_work_function_eV": 4.73}, "fit": "1 cell of HfIr₃(110) on 1 of AlGaAs₂(100), with [001] along [010], in 22.7 Å² and 44 atoms; the film is strained by +2.2% and +1.8% in the plane and −0.7% along its normal", "values": {"electron_barrier_eV": 0.85, "hole_barrier_eV": 0.9, "work_of_separation_J_per_m2": 3.76, "shortest_distance_across_A": 2.3, "interface_dipole_eV": 0.21}, "standard_errors": {}, "definitions": {"electron_barrier_eV": "The substrate's conduction edge less the Fermi level.", "hole_barrier_eV": "The Fermi level less the substrate's valence edge.", "work_of_separation_J_per_m2": "The energy to part the interface into two relaxed slabs, with the film still strained.", "shortest_distance_across_A": "The shortest distance between an atom of the substrate and one of the film.", "interface_dipole_eV": "How far joining raises the film's levels against the substrate's, from where a common vacuum level puts them."}, "search": ["the learned potential PET-MAD, with D3's dispersion, relaxed 32 placings of 4 pairs of endings, and has a work of separation of 3.92 J/m² for this one", "AlGaAs₂ ends, before relaxing and in one cell of its face, in AlAs, GaAs at 2.0 Å", "HfIr₃ ends, before relaxing and in one cell of its face, in Ir₂, HfIr at 1.4 Å, Ir₂ at 2.8 Å", "AlGaAs₂'s indices are on its ordered cell's axes, and its (100) is the (110) face of its parent zincblende"], "other_endings": ["in the same DFT with AlGaAs₂ ending in GaAs, AlAs at 2.0 Å, which ranks 0.41 J/m² behind: electron barrier 0.92 eV, hole barrier 0.83 eV, dipole +0.05 eV and work of separation 3.35 J/m², with a bare ionisation energy of 5.51 eV for AlGaAs₂ and Ir–As nearest across (its joined cell's furthest atom, of Ga, moved 1.12 Å; less sure, for the start of a reaction or of mixing)", "in the same DFT with AlGaAs₂ ending in GaAs, AlAs at 2.0 Å and HfIr₃ ending in HfIr, Ir₂ at 1.4 Å, HfIr at 2.8 Å, which ranks 1.08 J/m² behind: electron barrier 0.48 eV, hole barrier 1.27 eV, dipole −0.08 eV and work of separation 2.70 J/m², with a bare ionisation energy of 5.51 eV for AlGaAs₂, a bare work function of 4.16 eV for HfIr₃ and Ir–Ga nearest across (its joined cell's furthest atom, of As, moved 1.11 Å)"], "bonding": "shortest distance across 2.30 Å (Ir–As, the film's atom first); contacts within 1.17 times their covalent radii and 0.7 Å of both atoms' shortest: Ir–As 8.8 per nm² at 2.30 Å, Ir–Al 22.1 per nm² at 2.52–2.67 Å", "structure": {"cell_A": [[3.996, 0.0, 0.0], [0.0, 5.672, 0.0], [0.0, 0.0, 50.4]], "symbols": "Ga As Al As Ga As Al As Ga As Al As Ga As Al As Ga As Al As Ga As Al As Hf Ir Ir Ir Hf Ir Ir Ir Hf Ir Ir Ir Hf Ir Ir Ir Hf Ir Ir Ir", "substrate_atoms": 24, "positions_from_the_learned_potential_A": [[3.99, 5.25, 7.79], [1.99, 4.08, 7.1], [2.0, 2.85, 9.23], [3.99, 1.43, 9.35], [0.0, 5.65, 11.34], [2.0, 4.22, 11.3], [2.0, 2.84, 13.32], [0.0, 1.42, 13.32], [0.0, 0.0, 15.32], [2.0, 4.25, 15.32], [2.0, 2.84, 17.32], [0.0, 1.42, 17.32], [0.0, 0.0, 19.32], [2.0, 4.25, 19.32], [2.0, 2.84, 21.31], [0.0, 1.42, 21.31], [0.0, 0.0, 23.31], [2.0, 4.25, 23.31], [2.0, 2.85, 25.34], [3.99, 1.46, 25.26], [0.0, 5.59, 27.1], [2.0, 4.2, 27.4], [1.99, 3.86, 29.93], [3.99, 1.07, 29.28], [1.99, 1.08, 43.3], [1.99, 3.91, 43.28], [3.98, 5.33, 42.11], [3.99, 2.5, 42.11], [1.98, 3.91, 40.64], [1.99, 1.08, 40.7], [3.99, 2.49, 39.31], [3.98, 5.34, 39.31], [1.99, 1.08, 37.92], [1.99, 3.91, 37.91], [3.99, 5.33, 36.53], [3.98, 2.49, 36.54], [1.98, 3.91, 35.17], [1.99, 1.08, 35.14], [3.99, 2.48, 33.77], [3.99, 5.34, 33.78], [1.99, 1.08, 32.4], [1.99, 3.91, 32.43], [3.99, 5.23, 31.02], [3.99, 2.59, 30.99]], "relaxed_positions_A": [[3.99, 5.25, 7.79], [1.99, 4.08, 7.1], [2.0, 2.85, 9.23], [3.99, 1.43, 9.35], [0.0, 5.65, 11.34], [2.0, 4.22, 11.3], [2.0, 2.84, 13.32], [0.0, 1.42, 13.32], [0.0, 0.0, 15.32], [2.0, 4.25, 15.32], [2.0, 2.84, 17.32], [0.0, 1.42, 17.32], [0.0, 0.0, 19.32], [2.0, 4.25, 19.32], [2.0, 2.84, 21.31], [0.0, 1.42, 21.31], [0.0, 0.0, 23.31], [2.0, 4.25, 23.31], [2.0, 2.86, 25.35], [4.0, 1.46, 25.26], [-0.0, 5.59, 27.12], [2.0, 4.2, 27.4], [1.99, 3.84, 29.94], [3.99, 1.04, 29.33], [1.99, 1.08, 43.31], [1.99, 3.91, 43.29], [3.99, 5.33, 42.12], [3.99, 2.5, 42.12], [1.99, 3.92, 40.65], [1.99, 1.08, 40.7], [3.99, 2.49, 39.31], [3.99, 5.34, 39.31], [1.99, 1.08, 37.92], [1.99, 3.92, 37.92], [3.99, 5.34, 36.54], [3.99, 2.5, 36.54], [1.99, 3.91, 35.2], [1.99, 1.08, 35.17], [3.99, 2.47, 33.79], [3.99, 5.35, 33.8], [1.99, 1.07, 32.44], [1.99, 3.91, 32.46], [3.99, 5.2, 31.07], [3.99, 2.58, 31.04]], "largest_force_eV_per_A": 0.014}, "notes_on_the_results": {"warnings": ["The crystals have begun to react or mix, and the values include that. These atoms have lost at least half of their shortest bonds to their own crystal, and are bonded to the other: 1 Al of AlGaAs₂ (from As to Ir) and 1 As of AlGaAs₂ (from Al to Ir)."]}, "run_times": ["structure search with the learned potential PET-MAD and D3 (44 atoms): 149 s on 16 vCPUs (AMD EPYC).", "r²SCAN+rVV10 potentials and edges of a bulk crystal in our DFT code (4 atoms): 7 s on 16 vCPUs (Intel Xeon).", "HSE06 band edges of a bulk crystal in our DFT code (4 atoms): 9 s on 16 vCPUs (AMD EPYC).", "r²SCAN+rVV10 relaxation of a slab in our DFT code, 7 runs (20 to 44 atoms): 35 to 412 s each on 16 vCPUs (AMD EPYC, Intel Xeon).", "r²SCAN+rVV10 single point of a slab in our DFT code, 7 runs (20 to 44 atoms): 23 to 105 s each on 16 vCPUs (AMD EPYC, Intel Xeon)."]}